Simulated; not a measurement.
{"formula": "FrInTe", "space_group": "Cmcm", "property": "orbital make-up of the electronic states", "method": {"name": "r²SCAN+rVV10, with Löwdin's projections of the states", "program": "our DFT code", "known_error": "In our tests on 61 crystals, our DFT code and VASP agreed within 0.05 eV on a centre and 1 point on a share nine times in ten, but another choice of orbitals often changes a share by 10 to 60% of itself, and typically moves a centre by 0.1 eV, or by 0.3 for an early metal's d and 0.7 for a metal's p."}, "notes": ["Our DFT code projects the states on free atoms' orbitals, made orthogonal by Löwdin's method, and our own script averages over energy, so counts and shares are approximate.", "A shell's centre is the mean energy of the middle 80% of its filled states, over all its element's atoms, and its marks are the means around their 10% and 90% points. Its count includes its share of the bonds, so a formally empty shell has one too.", "Energies are from the Fermi level, and states are counted down to −17 eV. A shell may have gaps between its marks, so its centre is a mean and needn't be a level. Weight in a distant band can pull a mark far out, and the centre too.", "Densities of states are of both spins, and are converged to about 5%, except beside narrow peaks and in dips. Those at the Fermi level are averaged over about 0.1 eV, so beside a steep edge they take in its tail.", "The empty d shell of Fr isn't projected on, though those of Ca, Sr and Ba are. So the other atoms' figures take in part of that weight, and can read up to about a fifth higher than they would beside one of those three.", "The rest of the states lies in shells that aren't named, such as most elements' outer s, or in no orbital, as between the atoms. Most metals' empty p shells aren't projected on, so their neighbours' counts and shares take in part of that weight.", "These states are calculated without spin–orbit coupling, which would split In 5p and Te 5p.", "The remaining notes are on the crystal's structure and ground state.", "Nearly all the compounds of Fr from which the hull is built are copies of like elements' compounds, so a missing competing phase is likelier than usual."], "caution": "The crystal's structure or ground state is in some doubt; see the notes after the results.", "values": {"filled_shells": {"In 5s": {"electrons_per_atom": 1.3, "centre_eV": -5.4, "lower_mark_eV": -8.1, "upper_mark_eV": -1.8}, "In 5p": {"electrons_per_atom": 1.8, "centre_eV": null, "lower_mark_eV": null, "upper_mark_eV": -1.1}, "Te 5s": {"electrons_per_atom": 1.8, "centre_eV": -11.24, "lower_mark_eV": -11.6, "upper_mark_eV": -8.8}, "Te 5p": {"electrons_per_atom": 4.8, "centre_eV": -2.43, "lower_mark_eV": -4.8, "upper_mark_eV": -1.4}}, "states_at_the_fermi_level_per_eV_per_atom": 0.04, "mean_states_per_eV_per_atom_in_ranges_from_the_fermi_level": {"−1.5 to 0 eV": 0.25, "−0.3 to 0 eV": 0.039, "0 to 0.3 eV": 0.077, "0 to 1.5 eV": 0.18}, "shares_at_the_fermi_level_percent": {"In 5s": 39, "In 5p": 28, "Te 5p": 21, "the rest": 12}, "states_at_the_fermi_level_per_eV_per_atom_of_its_element": {"In 5s": 0.047, "In 5p": 0.034, "Te 5s": 0.001, "Te 5p": 0.025}}, "structure": {"cell": {"a": 4.568, "b": 20.07, "c": 5.581}, "sites": [["Fr", "4c", 0, 0.1797, 0.25], ["In", "4c", 0, 0.9754, 0.25], ["Te", "4c", 0, 0.3805, 0.25]], "relaxed_in": "r²SCAN+rVV10", "starting_structure": "a guess, made by putting other elements into another crystal's structure, with its cell estimated from like compounds, by learned potentials and a fit to DFT's volumes"}, "ground_state": {"method": "r²SCAN+rVV10", "program": "our DFT code", "energy_above_hull_meV_per_atom": 47, "magnetic_order": "none"}, "notes_on_the_results": {"notes": ["Part of In 5p lies far down, among the s bands, which pull its lower mark down to −9.9 eV, and can pull its centre too, which comes out at −3.40 eV, so neither is given as a value.", "Within 1.5 eV of the Fermi level the density of states, per eV and atom and averaged over about 0.1 eV, is highest (0.87) at −1.35 eV. Within 1.5 eV of the Fermi level it is lowest (0.026) at −0.05 eV.", "The remaining notes are on the crystal's structure and ground state.", "The ground state's bands, in r²SCAN+rVV10, touch or overlap only slightly, and that functional can close a real gap."]}, "run_times": {"this_property": ["Our DFT code, r²SCAN+rVV10 single point with density of states (6 atoms, 448 k-points, 2,700-point k-mesh for the density of states): 88 s on 16 vCPUs (Intel Xeon)."]}}